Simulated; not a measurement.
{"formula": "HfNi6Al", "space_group": "P4/mmm", "property": "Bader charges", "method": {"name": "r²SCAN, with Bader's analysis of the density", "program": "our DFT code", "known_error": "In our tests on over 100 crystals, our DFT code's and VASP's mean charges of an element differed by 0.01 e in the median, and by about 0.3 e at most, in perchlorates, where our DFT code's match a calculation with all the electrons."}, "notes": ["Sites are numbered by element in the order of the structure's list, and are given only where an element's atoms differ by 0.05 e or more.", "A Bader charge is not an oxidation state: in a salt it's usually smaller, and in an alloy it also counts how the atoms share the space.", "Our own script averages the atoms' charges, and gives any maximum of the density on a bond between two like atoms of a non-metal or metalloid to those atoms.", "Electrons between the atoms, as in an electride, count as an atom's unless the density has a maximum there.", "The values leave out spin–orbit coupling."], "caution": "The crystal's structure or ground state is in some doubt; see the notes after the results.", "structure": {"cell": {"a": 3.644, "c": 7.084}, "sites": [["Hf", "1a", 0, 0, 0], ["Ni", "1c", 0.5, 0.5, 0], ["Ni", "1d", 0.5, 0.5, 0.5], ["Ni", "4i", 0, 0.5, 0.2641], ["Al", "1b", 0, 0, 0.5]], "relaxed_in": "r²SCAN", "starting_structure": "a guess, made by putting other elements into another crystal's structure, and relaxing or resizing it with learned potentials"}, "values": {"mean_charges_e": {"Hf": 1.6, "Ni": -0.6, "Al": 1.99}, "charges_of_unlike_sites_e": {"Ni1": -0.54, "Ni2": -0.52, "Ni3": -0.63}, "mean_basin_volumes_Å3": {"Hf": 11.8, "Ni": 12.8, "Al": 5.2}}, "ground_state": {"method": "r²SCAN", "program": "our DFT code", "energy_above_hull_meV_per_atom": 7, "magnetic_order": "ferromagnetic"}, "notes_on_the_results": {"notes": ["The remaining notes are on the crystal's structure and ground state.", "DFT often gives a metal weak moments that the real one lacks, so this one's may not be real."]}, "run_times": {"this_property": ["Our DFT code, r²SCAN single point with Bader charges (8 atoms, 968 k-points, spin-polarised): 82 s on 4 vCPUs (AMD EPYC)."]}}